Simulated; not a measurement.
{"formula": "Cm(OH)2Cl", "space_group": "P2_1/m", "property": "Bader charges", "method": {"name": "r²SCAN, with Bader's analysis of the density", "program": "our DFT code", "known_error": "In our tests on over 100 crystals, our DFT code's and VASP's mean charges of an element differed by 0.01 e in the median, and by about 0.3 e at most, in perchlorates, where our DFT code's match a calculation with all the electrons."}, "notes": ["A Bader charge is not an oxidation state: in a salt it's usually smaller, and in an alloy it also counts how the atoms share the space.", "Our own script averages the atoms' charges, and gives any maximum of the density on a bond between two like atoms of a non-metal or metalloid to those atoms.", "The values leave out spin–orbit coupling.", "The remaining notes are on the crystal's structure and ground state.", "Nearly all the compounds of Cm from which the hull is built are copies of like elements' compounds, so a missing competing phase is likelier than usual.", "The gap in r²SCAN is typically 20 to 30% too narrow, by our tests.", "With spin–orbit coupling a gap in r²SCAN is usually too narrow, so it needn't be nearer the real one than the gap without.", "r²SCAN can choose the wrong magnetic order, or give one to a crystal that really has none."], "structure": {"cell": {"a": 6.196, "b": 3.852, "c": 6.813, "beta": 112.82}, "sites": [["Cm", "2e", 0.1894, 0.25, 0.3655], ["O", "2e", 0.0752, 0.25, 0.6643], ["O", "2e", 0.6019, 0.25, 0.4192], ["H", "2e", 0.2002, 0.25, 0.8038], ["H", "2e", 0.6153, 0.25, 0.2827], ["Cl", "2e", 0.7464, 0.25, 0.941]], "relaxed_in": "r²SCAN", "starting_structure": "a guess, made by putting other elements into another crystal's structure, with its cell estimated from like compounds, by learned potentials and a fit to DFT's volumes"}, "values": {"mean_charges_e": {"Cm": 2.19, "O": -1.29, "H": 0.58, "Cl": -0.76}, "mean_basin_volumes_Å3": {"Cm": 16.9, "O": 13.1, "H": 2.5, "Cl": 27.0}}, "ground_state": {"method": "r²SCAN", "program": "our DFT code", "energy_above_hull_meV_per_atom": 0, "magnetic_order": "antiferromagnetic"}, "run_times": {"this_property": ["Our DFT code, r²SCAN single point with Bader charges (24 atoms, 144 k-points, spin-polarised): 24 s on 16 vCPUs (AMD EPYC)."]}}